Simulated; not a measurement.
{"property": "local vibrational modes of a defect", "host": "diamond", "formula": "C", "defect": "S on a site of C paired with an interstitial H", "symbol": "S_C–H_i", "charge": "0", "space_group_of_the_host": "Fd-3m", "series": ["Local modes of an interstitial H paired with another defect, in diamond", "Local modes of S_C–H_i in diamond, by charge", "Local modes of S_C–H_i(0) across hosts"], "method": "Every value is calculated by DFT, and not measured, in the plane-wave PAW program VASP 6.6.1, and is in the meta-GGA r²SCAN unless it's under another method's name. The cell has 96 sites, on the lattice of r²SCAN in our DFT code, with one mean-value k-point, a cutoff of 500 eV and the PAW files C_GW_new, H_GW and S_GW. Each run began with a rough one in PBEsol. The form and spin that it starts from were the lowest at this charge in HSE06, in a search of many sites, shapes and spins in our DFT code, on an earlier build, in which this charge is stable for some Fermi levels. That leaves out states whose carrier spreads into the host's bands. Such a search misses a lower form in about 4% of cases. r²SCAN relaxed that start, and moved the light atom (H#1) by ±0.02 Å along three axes. The other force constants began as the perfect supercell's in r²SCAN, with guessed springs for new bonds. Those that a local mode needs were then calculated, by further moves along it, until at least 95% of it lay along calculated moves. That analysis is by our own code. To compare methods, the screened hybrid HSE06 and the GGAs PBEsol and RPBE were each set to relax the defect in that cell, and to move it there along the highest of those modes, up to three (only the highest of a degenerate set), allowing for a small change in their shape. All keep that one lattice. Each method's own would change its values. A stretch's anharmonic levels solve Schrödinger's equation on r²SCAN's curve along that mode alone. That leaves out its coupling to bends, rotation and the neighbours' own motion, which matters most for H between two atoms or in a strong hydrogen bond. There is no dispersion term, spin–orbit coupling, temperature or zero-point expansion of the lattice.", "lab_check": "For modes of H, r²SCAN passed a check against 43 measured lines, mostly stretches, in Si, Ge, III–V and II–VI compounds and oxides. Taking the anharmonic fundamental where one is given, it was 3.3% off on average and 12% at worst, and its changes between defects in one host were 15% off, with the right sign in all 61 that were over 3%. Ten of those stretches have only a harmonic value, which was 5% too high on average. With the same anharmonic shifts, HSE06 was about 4% off (mostly too high), PBEsol 6% (mostly too low) and RPBE 3%. Over both H and heavier atoms, 45 isotope shifts were 4.6% off. Most of the measured lines were read in abstracts, reviews and tables, and no mode in a gap of the host's bands was among them.", "known_error": "In 95 defects in oxides, nitrides and other crystals with wide gaps, a cell of about twice this size changed local modes by 0.5% on average and 2.6% at most, but for one that relaxed otherwise. A 2×2×2 k-mesh changed those of about 120 defects by 0.2% on average and 3% at most. Harder PAW files at 950 eV changed 115 defects' modes by 0.5% on average and 7% at most. Moving every atom changed three defects' by at most 0.2%. A mode near a band's edge can count as local in one cell and not in another, and one can be missed if it's weakly localised, above all in a gap, or if it lies mostly on a displaced neighbour. Under 1,000 cm⁻¹ HSE06's values, which come from its forces, are now and then rough. ", "definitions": "A local mode here lies outside the perfect crystal's phonon bands (over 1% above their top, or in a gap and 2.5% clear of them), and has at least 30% of its kinetic energy on the light atoms and their neighbours. The defect's other atoms may have modes of their own, which are given apart, and only where they were calculated and lie over 2% above the bands. The point group is that of the atoms within about 3 Å of the defect, to 0.05 Å. Modes that it makes degenerate are given as one, at their mean, since the cell's shape and its k-points can split them, and can lower the point group too. Wavenumbers are harmonic unless they're called anharmonic, and are for each element's commonest isotope. Whether a mode shows in infrared absorption or Raman scattering isn't calculated. A light atom's force constants and own wavenumbers are with every other atom held, along its three principal axes, and aren't lines of a spectrum. Its quartiles are those of the wavenumbers among which its kinetic energy along that axis is shared once all atoms move. Inside the host's bands these are rough, since they rest mostly on the perfect crystal's force constants, and are no sharp lines. A small v is a vacancy.", "structure_in_r²SCAN": {"shape": "One S lies on a 4-fold site of C, with 1 H at 1.28 Å and 4 C at 1.70 to 1.79 Å. One H lies between the sites, with 1 S at 1.28 Å and 9 C at 1.64 to 1.92 Å. Those two atoms are 1.28 Å apart.", "point_group": "Cs", "atoms_Å": {"H#1": "0.000 0.000 0.000", "S#2": "-0.701 0.754 -0.753"}, "largest_force_left_eV/Å": 0.003}, "electrons_in_r²SCAN": {"net_spin_μB": 1, "moments_in_the_atoms'_spheres_μB": {"S#2": 0.28}, "least_gap_within_one_spin_at_the_k_point_eV": 1.21, "energies_of_other_net_spins_above_it_unrelaxed_eV": {"3 μB": 4.22}}, "top_of_the_host's_phonon_bands_in_r²SCAN": "1349 cm⁻¹, from the force constants of a perfect cell of 216 sites.", "local_modes": [{"r²SCAN_wavenumber_cm⁻¹": 3140, "degeneracy": 1, "lies": "133% above the host's phonon bands", "motion": "It mainly stretches S#2–H#1.", "shares_of_its_kinetic_energy": {"H#1": 0.98, "S#2": 0.02}, "moves_for_a_longest_of_1": {"H#1": "0.59 -0.57 0.57"}, "changes_of_bonds_with_those_moves": {"H#1–S#2": 1.02}, "direction_of_H#1's_move": "1° from a ⟨111⟩ direction", "isotopes_in_r²SCAN": [{"change": "D in place of H at H#1", "wavenumber_cm⁻¹": 2247, "shift_cm⁻¹": -893.4, "ratio_of_H's_to_D's": 1.398}, {"change": "³⁴S in place of ³²S at S#2", "wavenumber_cm⁻¹": 3138, "shift_cm⁻¹": -1.9}], "anharmonic_in_r²SCAN": {"fundamental_cm⁻¹": 3063, "change_from_the_harmonic_%": -2.5, "first_overtone_cm⁻¹": 6047, "fundamental_with_D_cm⁻¹": 2207, "ratio_of_H's_to_D's": 1.388, "change_in_S#2–H#1_in_Å_and_energy_in_eV": ["-0.266 2.017", "-0.133 0.395", "0.000 0.000", "0.133 0.256", "0.266 0.843", "0.399 1.579"]}, "by_method_cm⁻¹": {"r²SCAN": 3140, "HSE06": 3160, "PBEsol": 3003, "RPBE": 3045}, "methods'_range_as_%_of_their_mean": 5.1}, {"r²SCAN_wavenumber_cm⁻¹": 2019, "degeneracy": 1, "lies": "50% above the host's phonon bands", "motion": "H#1 moves across its bond to S#2: a bend, or wag.", "shares_of_its_kinetic_energy": {"H#1": 0.96}, "moves_for_a_longest_of_1": {"H#1": "-0.03 -0.73 -0.69"}, "direction_of_H#1's_move": "2° from a ⟨110⟩ direction", "isotopes_in_r²SCAN": [{"change": "D in place of H at H#1", "wavenumber_cm⁻¹": 1476, "shift_cm⁻¹": -543.5, "ratio_of_H's_to_D's": 1.368}], "by_method_cm⁻¹": {"r²SCAN": 2019, "HSE06": 2038, "PBEsol": 1956, "RPBE": 1978}, "methods'_range_as_%_of_their_mean": 4.1}, {"r²SCAN_wavenumber_cm⁻¹": 1804, "degeneracy": 1, "lies": "34% above the host's phonon bands", "motion": "H#1 moves across its bond to S#2: a bend, or wag.", "shares_of_its_kinetic_energy": {"H#1": 0.94}, "moves_for_a_longest_of_1": {"H#1": "-0.81 -0.39 0.45"}, "direction_of_H#1's_move": "19° from a ⟨111⟩ direction", "isotopes_in_r²SCAN": [{"change": "D in place of H at H#1", "no_value": "It then mixes with other modes, or no longer counts as local."}], "by_method_cm⁻¹": {"r²SCAN": 1804, "HSE06": 1832, "PBEsol": 1771, "RPBE": 1785}, "methods'_range_as_%_of_their_mean": 3.4}], "light_atoms_in_r²SCAN": [{"atom": "H#1", "neighbours_Å": {"S#2": 1.276}, "principal_axes": [{"axis": "-0.59 0.57 -0.57", "force_constant_eV/Å²": 35.8, "own_wavenumber_cm⁻¹": 3106, "quartiles_cm⁻¹": [3140, 3140, 3140]}, {"axis": "0.03 0.72 0.69", "force_constant_eV/Å²": 14.6, "own_wavenumber_cm⁻¹": 1986, "quartiles_cm⁻¹": [2020, 2020, 2020]}, {"axis": "0.80 0.39 -0.45", "force_constant_eV/Å²": 11.5, "own_wavenumber_cm⁻¹": 1763, "quartiles_cm⁻¹": [1800, 1800, 1800]}], "harmonic_zero_point_energy_saved_by_D_meV": 123}], "bonds_by_method_Å": {"H#1–S#2": {"r²SCAN": 1.276, "HSE06": 1.278, "PBEsol": 1.297, "RPBE": 1.29}}, "host_crystal": {"primitive_cell_Å": ["0.0000 1.7799 -1.7799", "-1.7799 -1.7799 0.0000", "0.0000 1.7799 1.7799"], "supercell_matrices": {"96 sites": [[2, 4, 4], [0, 4, 1], [-2, 0, 3]]}}, "run_times": ["r²SCAN relaxation, force constants and local modes, in VASP, in the small cell (97 atoms): 3,646 s on 16 vCPUs (AMD EPYC).", "HSE06 relaxation and displacements, in VASP, in the small cell (97 atoms): 2,826 s on 32 vCPUs (AMD EPYC).", "PBEsol relaxation and displacements, in VASP, in the small cell (97 atoms): 711 s on 16 vCPUs (AMD EPYC).", "RPBE relaxation and displacements, in VASP, in the small cell (97 atoms): 501 s on 16 vCPUs (AMD EPYC).", "r²SCAN single point at another spin, in VASP, in the small cell (97 atoms): 110 s on 16 vCPUs (Intel Xeon)."]}